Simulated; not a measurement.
{"formula": "MgHf5Ru6", "space_group": "Immm", "property": "plasma frequency and Fermi velocity", "method": {"name": "r²SCAN", "program": "The DFT code and BoltzTraP2 26.3.1", "known_error": "In our tests on 28 metals, its plasma frequencies missed the measured ones by 13% in the median and were mostly too high, most of all in the magnets Fe and FeSn, at 1.7 and 2.6 times the measured."}, "notes": ["BoltzTraP2 interpolated the bands from 1178 irreducible k-points. The sums over the Fermi surface are at 300 K, without spin–orbit coupling. The plasma frequency is Drude's, unscreened. All electrons are taken to have one mean free path λ, which isn't calculated. Correlations that make electrons heavier are left out."], "values": {"plasma_frequency_eV": 4.77, "rms_fermi_velocity_1e5_m_per_s": 6.46, "resistivity_times_mean_free_path_1e-16_ohm_m2": 14.8, "lowest_plasma_frequency_eV": 4.48, "highest_plasma_frequency_eV": 5.18, "resistivity_times_mean_free_path_along_best_axis_1e-16_ohm_m2": 12.6, "resistivity_times_mean_free_path_along_worst_axis_1e-16_ohm_m2": 16.8}, "structure": {"cell": {"a": 4.536, "b": 6.425, "c": 13.574}, "sites": [["Mg", "2a", 0, 0, 0], ["Hf", "2d", 0.5, 0, 0.5], ["Hf", "4i", 0, 0, 0.3321], ["Hf", "4j", 0.5, 0, 0.1601], ["Ru", "4h", 0, 0.2435, 0.5], ["Ru", "8l", 0, 0.2527, 0.1685]], "relaxed_in": "r²SCAN", "starting_structure": "a guess, made by putting other elements into another crystal's structure, and relaxing or resizing it with learned potentials"}, "ground_state": {"method": "r²SCAN", "program": "dft", "energy_above_hull_meV_per_atom": 0, "magnetic_order": "none"}, "notes_on_the_results": {"notes": ["The plasma frequency is 5.18 eV along b, 4.61 along c and 4.48 along a, with a root mean square of 4.77. On their own k-mesh, these sums have 0.34 states per eV and atom at the Fermi level.", "The resistivity times λ is 12.6 × 10⁻¹⁶ Ω m² along b, 15.6 along c and 16.8 along a, with a harmonic mean of 14.8."]}, "run_times": {"this_property": ["r²SCAN single point with band energies, 8 runs (12 atoms, 240 k-points): from 13 s (bands at 77 k-points) to 37 s (bands at 320 k-points) on 16 vCPUs (AMD EPYC), summing to 3.6 min.", "BoltzTraP2, band interpolation and Boltzmann transport, 4 runs (12 atoms, 6 bands): from 6 s (77 irreducible k-points) to 10 s (1,178 irreducible k-points) on 4 vCPUs (AMD EPYC), summing to 32 s.", "Together these used 60 vCPU-minutes."]}}